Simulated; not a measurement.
{"formula": "Gd2ZnO4", "space_group": "C2/m", "property": "phonon spectrum", "method": {"name": "harmonic phonons by finite displacements in r²SCAN", "program": "The DFT code for the forces and phonopy 4.13 for the interpolation, with our own scripts for the force constants and sums", "known_error": "In our tests of r²SCAN on magnetic insulators, mostly with a U, the highest optical frequency at Γ, without any longitudinal shift, was typically 1% from the measured one and at worst 35% (17 crystals), and the entropy, which lacks the spins' part, up to 22% too low (4)."}, "notes": ["The force constants are from frozen waves at 6 distinct wavevectors, on a superlattice that is at least 7 Å across.", "The LO–TO splitting is from Born charges and ε∞ found by perturbation theory with PBEsol, on the crystal as relaxed in PBEsol, so the longitudinal modes and the highest frequency are less sure than the rest.", "The optical frequencies at Γ are without the shift of the longitudinal modes.", "On a superlattice under 10 Å across the displacements may be off by 5% or more, since it has few of the long waves on which they rest.", "The sums over the modes are given whether or not the crystal survives to each temperature, and leave out anharmonicity, thermal expansion and the spins' part.", "An instability between the calculated wavevectors could be missed, as could a weak one to a uniform strain.", "The Debye temperature is that of a Debye spectrum with the same mean frequency, and can lie far from the usual one, which rests on the sound waves.", "The dispersion's lines are in the reciprocal axes of the conventional cell, and run from Γ up to the wave that doubles the primitive cell. A point with * is interpolated, which is least sure for the lowest branches, and can make a real mode imaginary. At ζ = 0 the longitudinal modes have their shift for that direction. On a superlattice under 10 Å across, a low mode with * can be off by half or more, as one was in our test of HfVGe.", "Wavevectors q are in the reciprocal axes of the conventional cell.", "The remaining notes are on the crystal's structure and ground state.", "The gap in r²SCAN is typically 20 to 30% too narrow, by our tests.", "r²SCAN can choose the wrong magnetic order, or give one to a crystal that really has none."], "caution": "The crystal's structure or ground state is in some doubt; see the notes after the results.", "values": {"has_imaginary_modes": false, "highest_frequency_cm-1": 726, "optical_frequencies_at_gamma_cm-1": [42, 58, 79, 88, 89, 105, 108, 108, 132, 132, 173, 179, 209, 210, 223, 232, 242, 249, 250, 257, 291, 295, 312, 323, 336, 347, 369, 372, 410, 413, 421, 439, 492, 520, 580, 617, 621, 669, 683], "highest_longitudinal_frequency_at_gamma_cm-1": 726, "frequencies_at_zone_boundary_cm-1": {"q = (0, 0, 1/2)": [32, 40, 46, 58, 66, 78, 85, 86, 101, 108, 119, 122, 139, 144, 184, 201, 217, 221, 229, 244, 250, 264, 273, 280, 311, 321, 331, 348, 368, 379, 404, 412, 416, 422, 439, 520, 557, 582, 615, 623, 683, 705], "q = (1, 0, 1/2)": [43, 48, 54, 68, 78, 81, 98, 100, 102, 112, 118, 131, 143, 148, 174, 177, 215, 219, 221, 249, 258, 276, 278, 284, 306, 318, 345, 350, 355, 360, 393, 397, 416, 422, 470, 512, 535, 573, 628, 631, 673, 718], "q = (1, 0, 0)": [45, 51, 64, 74, 81, 82, 84, 92, 96, 114, 120, 124, 144, 150, 170, 193, 206, 224, 235, 247, 258, 264, 272, 289, 294, 302, 341, 356, 361, 380, 394, 416, 423, 423, 486, 489, 553, 564, 627, 638, 657, 708], "q = (1/2, 1/2, 0)": [52, 62, 69, 72, 107, 110, 116, 122, 128, 133, 140, 145, 170, 178, 182, 192, 220, 228, 235, 241, 271, 289, 308, 313, 322, 324, 329, 332, 342, 348, 360, 415, 420, 454, 463, 486, 534, 538, 600, 619, 657, 672], "q = (1/2, 1/2, 1/2)": [52, 62, 65, 86, 100, 110, 110, 116, 122, 130, 143, 145, 178, 183, 188, 191, 226, 226, 236, 247, 270, 280, 306, 310, 313, 321, 322, 340, 347, 355, 364, 413, 418, 453, 473, 479, 532, 539, 603, 616, 657, 674]}, "dispersion_cm-1": {"(ζ, 0, 0)": {"ζ = 0": [0, 0, 0, 42, 58, 79, 88, 89, 106, 108, 108, 132, 132, 173, 179, 209, 210, 223, 238, 242, 249, 257, 275, 291, 297, 312, 336, 347, 369, 369, 410, 413, 421, 439, 471, 492, 543, 580, 621, 628, 677, 683], "ζ = 1/2*": [33, 46, 48, 62, 64, 81, 82, 89, 101, 115, 116, 123, 132, 160, 185, 197, 208, 226, 234, 244, 253, 259, 271, 290, 292, 319, 343, 344, 363, 377, 399, 414, 422, 432, 481, 488, 549, 572, 621, 638, 661, 701], "ζ = 1": [45, 51, 64, 74, 81, 82, 84, 92, 96, 114, 120, 124, 144, 150, 170, 193, 206, 224, 235, 247, 258, 264, 272, 289, 294, 302, 341, 356, 361, 380, 394, 416, 423, 423, 486, 489, 553, 564, 627, 638, 657, 708]}, "(0, ζ, 0)": {"ζ = 0": [0, 0, 0, 42, 78, 79, 88, 89, 105, 108, 111, 132, 132, 173, 179, 209, 223, 232, 242, 245, 250, 257, 291, 295, 312, 321, 323, 336, 347, 372, 406, 410, 413, 439, 492, 517, 520, 580, 617, 621, 669, 683], "ζ = 1/2*": [49, 63, 64, 80, 104, 116, 117, 118, 122, 132, 142, 150, 173, 175, 183, 188, 226, 226, 236, 239, 288, 290, 302, 304, 312, 321, 329, 332, 343, 356, 363, 412, 426, 455, 460, 487, 532, 538, 601, 619, 657, 672], "ζ = 1": [45, 51, 64, 74, 81, 82, 84, 92, 96, 114, 120, 124, 144, 150, 170, 193, 206, 224, 235, 247, 258, 264, 272, 289, 294, 302, 341, 356, 361, 380, 394, 416, 423, 423, 486, 489, 553, 564, 627, 638, 657, 708]}, "(0, 0, ζ)": {"ζ = 0": [0, 0, 0, 42, 58, 79, 88, 89, 105, 108, 108, 132, 133, 173, 185, 209, 210, 223, 232, 242, 249, 257, 267, 291, 312, 315, 336, 347, 365, 369, 410, 413, 413, 421, 439, 519, 551, 580, 619, 621, 683, 701], "ζ = 1/4*": [20, 28, 41, 53, 58, 79, 83, 86, 100, 102, 116, 132, 141, 155, 183, 206, 212, 227, 230, 238, 250, 262, 270, 287, 312, 316, 334, 347, 368, 372, 408, 412, 415, 421, 439, 519, 554, 581, 617, 622, 683, 703], "ζ = 1/2": [32, 40, 46, 58, 66, 78, 85, 86, 101, 108, 119, 122, 139, 144, 184, 201, 217, 221, 229, 244, 250, 264, 273, 280, 311, 321, 331, 348, 368, 379, 404, 412, 416, 422, 439, 520, 557, 582, 615, 623, 683, 705]}}, "density_of_states": {"bin_width_cm-1": 40, "percent_of_modes": [1, 9, 12, 9, 7, 8, 6, 10, 8, 5, 6, 4, 2, 4, 1, 5, 3, 2, 0]}, "mean_frequency_cm-1": 291, "mean_frequency_by_element_cm-1": {"Gd": 143, "Zn": 165, "O": 396}, "debye_temperature_of_the_mean_frequency_K": 557, "widest_gap_cm-1": 18, "branch_groups": [{"branches": 38, "range_cm-1": [0, 582], "kinetic_energy_percent": {"O": 54, "Gd": 32, "Zn": 15}}, {"branches": 2, "range_cm-1": [600, 639], "kinetic_energy_percent": {"O": 94}}, {"branches": 2, "range_cm-1": [651, 726], "kinetic_energy_percent": {"O": 86, "Zn": 14}}], "zero_point_energy_meV_per_atom": 54.0, "vibrational_free_energy_meV_per_atom": {"50 K": 54, "100 K": 51, "200 K": 38, "298 K": 17, "600 K": -87, "1000 K": -281}, "vibrational_entropy_J_per_K_mol_atoms": {"50 K": 2.5, "100 K": 7.5, "200 K": 17.0, "298 K": 24.6, "600 K": 40.3, "1000 K": 52.6}, "isochoric_heat_capacity_J_per_K_mol_atoms": {"50 K": 4.6, "100 K": 10.2, "200 K": 17.3, "298 K": 20.6, "600 K": 23.6, "1000 K": 24.5}, "isochoric_specific_heat_at_298_K_J_per_g_K": 0.325, "mean_on_site_force_constant_N_per_m": {"Gd": 240, "Zn": 195, "O": 167}, "rms_displacement_along_one_axis_at_298_K_Å": {"Gd": 0.07, "Zn": 0.128, "O": 0.084}, "rms_displacement_along_one_axis_at_0_K_Å": {"Gd": 0.031, "Zn": 0.052, "O": 0.057}, "rms_displacement_by_axis_at_298_K_Å": {"Gd": {"a": 0.074, "b": 0.066, "c": 0.072}, "Zn": {"a": 0.083, "b": 0.171, "c": 0.083}, "O": {"a": 0.077, "b": 0.089, "c": 0.079}}}, "structure": {"cell": {"a": 13.507, "b": 3.605, "c": 9.823, "beta": 120.53}, "sites": [["Gd", "4i", 0.1136, 0, 0.4515], ["Gd", "4i", 0.3444, 0, 0.1867], ["Zn", "4i", 0.3458, 0, 0.7865], ["O", "4i", 0.0796, 0, 0.6546], ["O", "4i", 0.2551, 0, 0.3655], ["O", "4i", 0.2966, 0, 0.9298], ["O", "4i", 0.4525, 0, 0.7212]], "relaxed_in": "r²SCAN", "starting_structure": "a guess, made by putting other elements into another crystal's structure, and relaxing or resizing it with learned potentials"}, "ground_state": {"method": "r²SCAN", "program": "dft", "energy_above_hull_meV_per_atom": 53, "magnetic_order": "antiferromagnetic", "kind_of_order_is_decided_in_this_method": false}, "notes_on_the_results": {"notes": ["The zone's boundary is listed only where a wave doubles the cell. The softest mode there has 64% of its kinetic energy on Zn and 31% on Gd, and moves the atoms mostly along b. Zn moves furthest.", "The forces are those of its calculated antiferromagnetic order at 0 K.", "The remaining notes are on the crystal's structure and ground state.", "The magnetic order is undecided, since the lowest states are too close to rank with confidence."]}, "run_times": {"this_property": ["r²SCAN single point, 118 runs (spin-polarised): from 26 s (28 atoms, 48 k-points) to 1.8 min (56 atoms, 24 k-points) on 16 vCPUs (AMD EPYC), summing to 2.0 h.", "PBEsol single point (28 atoms, 24 k-points, spin-polarised): 18 s on 4 vCPUs (AMD EPYC).", "PBEsol single point (28 atoms, 108 k-points, spin-polarised): 23 s on 16 vCPUs (AMD EPYC).", "PBEsol relaxation (28 atoms, 24 k-points, spin-polarised, 6 steps): 11 s on 16 vCPUs (AMD EPYC).", "PBEsol single point with band energies, 3 runs (28 atoms, 108 k-points, spin-polarised): from 21 s (bands at 6 k-points) to 48 s (bands at 71 k-points) on 16 vCPUs (AMD EPYC), summing to 90 s.", "PBEsol DFPT permittivity and Born charges with their ground state (28 atoms, 42 k-points, 128-point k-mesh for the field's response in a reduced basis, spin-polarised): 9.5 min on 16 vCPUs (AMD EPYC).", "phonopy, phonon spectrum and thermal properties from given force constants (14 atoms): 15 s on 4 vCPUs (Intel Xeon).", "phonopy, phonon density of states from given force constants (14 atoms): 7 s on 4 vCPUs (Intel Xeon).", "phonopy, phonon dispersion from given force constants (14 atoms): 1 s on 4 vCPUs (Intel Xeon).", "Together these used 35 vCPU-hours."]}}